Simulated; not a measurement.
{"series": "Ordered monolayers: R = ethyl; bare TiN(100); 4.48 molecules per nm²", "what_changes": "the head", "about": "These values are gathered from the members' own records, and the series may have further members that aren't given here. A pair of members is compared in the methods that have both. The methods disagree on it if two put it in opposite orders, each by more than any stated margin, and it's otherwise too close to tell if one is within that margin. Signs are counted likewise. A percentage is null where the mean size is within the margin. Agreement between methods doesn't show that they're right.", "quantities": [{"quantity": "the energy of the equation, per molecule, in eV", "methods_and_checks": ["Plane-wave PAW DFT in VASP 6.6.1, at 0 K with no vibrations. rev-vdW-DF2 relaxed the structures, and r²SCAN+rVV10, optB88-vdW and BEEF-vdW are single points on those. These calculations missed our marks against measured monolayers, as their changes of work function are off by 69 to 87%, mostly too negative, and their energies are unchecked. A second, harder search of 55 random layers found a packing over 0.1 eV lower for 3 of them, by up to 0.3 eV (16%). It moved their changes of work function, which depend strongly on the packing, by about 0.14 eV (12%) on average, and by up to 1.6 eV."], "members": [{"member": "R–COOH → RCOO* + ½ H₂", "rev-vdW-DF2": -2.39, "r²SCAN+rVV10": -2.65, "optB88-vdW": -2.63, "BEEF-vdW": -2.17}, {"member": "R–PO(OH)₂ → RPO₃H* + ½ H₂", "rev-vdW-DF2": -3.17, "r²SCAN+rVV10": -3.51, "optB88-vdW": -3.45, "BEEF-vdW": -2.74}, {"member": "R–SH → RS* + ½ H₂", "rev-vdW-DF2": -1.25, "r²SCAN+rVV10": -1.39, "optB88-vdW": -1.39, "BEEF-vdW": -0.96}], "agreement": {"margin": 0.1, "all methods": {"on_each_member's_sign": {"agree": 3, "disagree": 0}, "on_each_pair's_order": {"agree": 3, "disagree": 0}}, "r²SCAN+rVV10 against rev-vdW-DF2": {"on_each_member's_sign": {"agree": 3, "disagree": 0}, "on_each_pair's_order": {"agree": 3, "disagree": 0}, "mean_difference": -0.247, "mean_absolute_difference_as_percent_of_the_mean_size": 10.9, "mean_absolute_difference_in_changes_between_members_as_percent_of_their_mean_size": 10.4}, "optB88-vdW against rev-vdW-DF2": {"on_each_member's_sign": {"agree": 3, "disagree": 0}, "on_each_pair's_order": {"agree": 3, "disagree": 0}, "mean_difference": -0.22, "mean_absolute_difference_as_percent_of_the_mean_size": 9.7, "mean_absolute_difference_in_changes_between_members_as_percent_of_their_mean_size": 7.3}, "BEEF-vdW against rev-vdW-DF2": {"on_each_member's_sign": {"agree": 3, "disagree": 0}, "on_each_pair's_order": {"agree": 3, "disagree": 0}, "mean_difference": 0.313, "mean_absolute_difference_as_percent_of_the_mean_size": 13.8, "mean_absolute_difference_in_changes_between_members_as_percent_of_their_mean_size": 10.9}}}, {"quantity": "the change of work function, in eV", "methods_and_checks": ["Plane-wave PAW DFT in VASP 6.6.1, at 0 K with no vibrations. rev-vdW-DF2 relaxed the structures, and r²SCAN+rVV10, optB88-vdW and BEEF-vdW are single points on those. These calculations missed our marks against measured monolayers, as their changes of work function are off by 69 to 87%, mostly too negative, and their energies are unchecked. A second, harder search of 55 random layers found a packing over 0.1 eV lower for 3 of them, by up to 0.3 eV (16%). It moved their changes of work function, which depend strongly on the packing, by about 0.14 eV (12%) on average, and by up to 1.6 eV."], "members": [{"member": "R–COOH → RCOO* + ½ H₂", "rev-vdW-DF2": 0.11, "r²SCAN+rVV10": 0.22, "optB88-vdW": 0.15, "BEEF-vdW": 0.26}, {"member": "R–PO(OH)₂ → RPO₃H* + ½ H₂", "rev-vdW-DF2": 0.39, "r²SCAN+rVV10": 0.55, "optB88-vdW": 0.43, "BEEF-vdW": 0.53}, {"member": "R–SH → RS* + ½ H₂", "rev-vdW-DF2": 0.9, "r²SCAN+rVV10": 1.11, "optB88-vdW": 0.94, "BEEF-vdW": 1.05}], "agreement": {"margin": 0.3, "all methods": {"on_each_member's_sign": {"agree": 2, "disagree": 0, "too_close_to_tell": 1}, "on_each_pair's_order": {"agree": 2, "disagree": 0, "too_close_to_tell": 1}}, "r²SCAN+rVV10 against rev-vdW-DF2": {"on_each_member's_sign": {"agree": 2, "disagree": 0, "too_close_to_tell": 1}, "on_each_pair's_order": {"agree": 2, "disagree": 0, "too_close_to_tell": 1}, "mean_difference": 0.16, "mean_absolute_difference_as_percent_of_the_mean_size": 34.3, "mean_absolute_difference_in_changes_between_members_as_percent_of_their_mean_size": 12.7}, "optB88-vdW against rev-vdW-DF2": {"on_each_member's_sign": {"agree": 2, "disagree": 0, "too_close_to_tell": 1}, "on_each_pair's_order": {"agree": 2, "disagree": 0, "too_close_to_tell": 1}, "mean_difference": 0.04, "mean_absolute_difference_as_percent_of_the_mean_size": 8.6, "mean_absolute_difference_in_changes_between_members_as_percent_of_their_mean_size": 0.0}, "BEEF-vdW against rev-vdW-DF2": {"on_each_member's_sign": {"agree": 2, "disagree": 0, "too_close_to_tell": 1}, "on_each_pair's_order": {"agree": 2, "disagree": 0, "too_close_to_tell": 1}, "mean_difference": 0.147, "mean_absolute_difference_as_percent_of_the_mean_size": 31.4, "mean_absolute_difference_in_changes_between_members_as_percent_of_their_mean_size": 1.3}}}]}